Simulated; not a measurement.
{"material": "Pnma Ir₂Si(100) on Fm-3m BaTe(100)", "family": "metals on semiconductors and insulators", "design": {"substrate": "BaTe", "film": "Ir2Si", "fit": 1}, "method": "One abrupt interface between two stoichiometric slabs in vacuum, at 0 K, with the film strained to the substrate. Indices are on the axes of each space group's standard setting. Each crystal was relaxed beforehand in r²SCAN+rVV10 in VASP. The learned potential PET-MAD ranked its faces and endings, and with D3 chose the arrangement, and but for magnetic metals and some other magnets set the film's thinning and inner displacements and each slab's far face, which DFT holds as they are. r²SCAN+rVV10 in our DFT code (PAW, 480 eV, dipole correction) relaxed up to 6 Å on each side of the interface, and the same atoms of each slab alone, for up to three pairs of endings. The values are those of the pair with the highest work of separation less the cost of its two cuts, which is the potential's less what the bare slabs gain in DFT. Band edges are those of the unstrained bulk crystals in HSE06, plus any spin–orbit shift from r²SCAN in VASP, lined up by the atoms' potentials in each slab's middle, and followed to the interface along any field there.", "check_against_measurements": {"summary": "The barriers were compared with published measurements on 249 pairs, whatever face was measured and with a pair's two barriers related by its measured gap, and were 0.45 eV off for electrons and 0.53 for holes (root mean square), with the largest misses on wide gaps. Their differences between two substrates under one metal beat predicting none, though for electrons only narrowly without the gaps of over 5 eV, but those between two metals on one substrate didn't: they were 0.44 eV off against 0.38, though 70% of those measured at 0.2 eV or more had the right sign. The works were compared with those of 62 pairs, mostly from liquid drops on ceramics or glass and then raised by 28% (the median by which the solid metals' calculated surface energies exceed their liquids' measured surface tensions), and were 0.76 J/m² too high on average, most of all on nitrides, SiC and diamond, and their differences were worse than predicting none (1.04 against 0.54 J/m²). The dipole is unchecked. Where two metals' barriers were calculated to differ by 0.65 eV or more, the measured difference was typically a third of that, so a ranking of metals is the calculation's, and may not hold in real contacts. The 25 electron barriers that were calculated at 0.6 eV or less, with 1.5 eV or more for holes, were 0.5 eV too low on average. About a fifth of the library was added after this comparison: most of its magnets, ordered alloys and semimetals, every crystal of over 24 atoms, and those with Pr, Nd or a noble gas. Eleven electron barriers with those metals, seven of them Cr's, were then 0.77 eV off, or 0.43 without Cr on BN, which was 2.2 eV too low. Three more were stopped unfinished.", "properties": {"electron barrier": {"bar": "missed, with an error in a change of substrate of 0.63 eV, against a bar of 0.40 and 1.31 for predicting no change", "least_change_taken_as_resolved": "0.65 eV"}, "hole barrier": {"bar": "missed, with an error in a change of substrate of 0.80 eV, against a bar of 0.40 and 1.71 for predicting no change", "least_change_taken_as_resolved": "0.8 eV"}}, "failed": {"a barrier's change between two metals on one substrate": "an error of 0.44 eV, against a bar of 0.40 and 0.38 for predicting no change", "work of separation": "an error in a change of 1.04 J/m², against a bar of 0.45 and 0.54 for predicting no change"}}, "known_limit": "Against measurements of liquid metals on crystals with a gap, this method's works of separation did worse than predicting no change. They are those of ideal, clean faces, and can be many times the measured ones, above all on diamond, SiC and nitrides. Our DFT code often warns that a k-mesh, which is shifted off Γ, lacks the crystal's symmetry. For 107 bulk crystals with that warning, the HSE06 gaps were within 0.1 eV of VASP's. Its effect on the slabs is untested.", "warnings": ["Nothing tests how far the two crystals would react in time, or whether this interface could be grown. Other faces, endings or oxygen contents can give very different values."], "caution": "Some of these results are doubtful; see the notes after them.", "substrate": {"formula": "BaTe", "space_group": "Fm-3m", "lattice_lengths_A": [7.02, 7.02, 7.02], "face": "(100)", "cells_in_the_ending": 1, "outer_planes_before_relaxing": "BaTe, BaTe at 3.5 Å", "on_the_relaxed_bare_face": "each element's outermost atom lies at a depth of 0.0 Å for Te and 0.1 Å for Ba", "hse06_gap_eV": 2.04, "r2scan_rvv10_gap_without_spin_orbit_coupling_eV": 1.92, "spin_orbit_coupling_included": true, "bare_ionisation_energy_eV": 4.57, "bare_electron_affinity_eV": 2.53}, "film": {"formula": "Ir2Si", "space_group": "Pnma", "lattice_lengths_A": [5.265, 3.976, 7.646], "face": "(100)", "cells_in_the_ending": 1, "outer_planes_before_relaxing": "Ir₂, IrSi at 1.1 Å, IrSi at 1.8 Å, Ir₂ at 2.8 Å", "on_the_relaxed_bare_face": "each element's outermost atom lies at a depth of 0.0 Å for Ir and 0.1 Å for Si", "note": "The lattice lengths are the unstrained crystal's, and the bare levels the strained film's.", "bare_work_function_eV": 4.7}, "fit": "4 cells of Ir₂Si(100) on 5 of BaTe(100), with [02-1] along [01-3], in 123.2 Å² and 180 atoms; the film is strained by +2.7% and −1.3% in the plane and −0.6% along its normal", "values": {"electron_barrier_eV": 0.76, "hole_barrier_eV": 1.28, "work_of_separation_J_per_m2": 1.5, "shortest_distance_across_A": 2.66, "interface_dipole_eV": 1.41}, "standard_errors": {"work_of_separation_J_per_m2": 0.06, "electron_barrier_eV": 0.01, "hole_barrier_eV": 0.01, "interface_dipole_eV": 0.11, "shortest_distance_across_A": 0.02}, "definitions": {"electron_barrier_eV": "The substrate's conduction edge less the Fermi level.", "hole_barrier_eV": "The Fermi level less the substrate's valence edge.", "work_of_separation_J_per_m2": "The energy to part the interface into two relaxed slabs, with the film still strained.", "shortest_distance_across_A": "The shortest distance between an atom of the substrate and one of the film.", "interface_dipole_eV": "How far joining raises the film's levels against the substrate's, from where a common vacuum level puts them.", "standard_errors": "Rough allowances for tied endings, a field in a slab, charge in r²SCAN's bands or a semimetal's gap on the k-mesh. They aren't statistical, and leave out the method's own error."}, "search": ["the learned potential PET-MAD, with D3's dispersion, relaxed 30 placings of 3 pairs of endings, and has a work of separation of 1.55 J/m² for this one", "BaTe ends, before relaxing and in one cell of its face, in BaTe, BaTe at 3.5 Å", "Ir₂Si ends, before relaxing and in one cell of its face, in Ir₂, IrSi at 1.1 Å, IrSi at 1.8 Å, Ir₂ at 2.8 Å"], "other_endings": ["in the same DFT with Ir₂Si ending in Ir, IrSi at 0.8 Å, IrSi at 1.5 Å, Ir₂ at 2.5 Å (the cut goes through a plane of Ir₂, and leaves it partly filled, with Ir), which ranks 0.11 J/m² behind: electron barrier 0.74 eV, hole barrier 1.30 eV, dipole +1.63 eV and work of separation 1.38 J/m², with a bare work function of 4.90 eV for Ir₂Si and Ir–Te nearest across (its joined cell's furthest atom, of Ir, moved 1.15 Å)", "in the same DFT with Ir₂Si ending in Ir, IrSi at 1.1 Å, IrSi at 1.8 Å, Ir₂ at 2.8 Å (the cut goes through a plane of Ir₂, and leaves it partly filled, with Ir), which ranks 0.14 J/m² behind: electron barrier 0.64 eV, hole barrier 1.41 eV, dipole +1.69 eV and work of separation 1.34 J/m², with a bare work function of 4.85 eV for Ir₂Si and Ir–Te nearest across (its joined cell's furthest atom, of Ba, moved 0.75 Å)", "another pair of endings ties with the first, in this ranking or in the potential's alone, so its values could have come first"], "bonding": "shortest distance across 2.66 Å (Ir–Te, the film's atom first); contacts within 1.17 times their covalent radii and 0.7 Å of both atoms' shortest: Ir–Te 6.5 per nm² at 2.66–2.90 Å, Ir–Ba 8.1 per nm² at 3.14–3.84 Å, Si–Ba 4.1 per nm² at 3.41–3.65 Å", "structure": {"cell_A": [[4.964, 9.928, 0.0], [-9.928, 4.964, 0.0], [0.0, 0.0, 44.8]], "symbols": "Ba Te Ba Te Ba Te Ba Te Ba Te Ba Te Ba Te Ba Te Ba Te Ba Te Ba Te Ba Te Ba Te Ba Te Ba Te Ba Te Ba Te Ba Te Ba Te Ba Te Ba Te Ba Te Ba Te Ba Te Ba Te Ba Te Ba Te Ba Te Ba Te Ba Te Ir Si Si Ir Ir Ir Ir Si Si Ir Ir Ir Ir Si Si Ir Ir Ir Ir Si Si Ir Ir Ir Ir Si Si Ir Ir Ir Ir Si Si Ir Ir Ir Ir Si Si Ir Ir Ir Ir Si Si Ir Ir Ir Ir Si Si Ir Ir Ir Ir Si Si Ir Ir Ir Ir Si Si Ir Ir Ir Ir Si Si Ir Ir Ir Ir Si Si Ir Ir Ir Ir Si Si Ir Ir Ir Ir Si Si Ir Ir Ir Ir Si Si Ir Ir Ir Ir Si Si Ir Ir Ir Ir Si Si Ir Ir Ir Ir Si Si Ir Ir Ir Ir Si Si Ir Ir Ir", "substrate_atoms": 60, "positions_from_the_learned_potential_A": [[-2.48, 7.45, 6.59], [-4.96, 4.97, 6.51], [-4.96, 4.97, 9.99], [-2.48, 7.45, 10.01], [-2.48, 7.45, 13.51], [-4.96, 4.96, 13.51], [-4.96, 4.96, 17.02], [-2.48, 7.45, 17.02], [-2.47, 7.46, 20.48], [-4.95, 4.92, 20.5], [-4.72, 5.12, 24.0], [-2.4, 7.52, 23.83], [-2.48, 12.41, 6.59], [-4.96, 9.93, 6.51], [-4.96, 9.93, 9.99], [-2.48, 12.42, 10.01], [-2.48, 12.41, 13.51], [-4.96, 9.93, 13.51], [-4.96, 9.93, 17.02], [-2.48, 12.41, 17.02], [-2.49, 12.42, 20.51], [-4.98, 9.97, 20.56], [-5.16, 9.8, 24.09], [-2.57, 12.52, 24.61], [-7.44, 7.45, 6.59], [-9.92, 4.97, 6.51], [-9.92, 4.97, 9.99], [-7.44, 7.45, 10.01], [-7.45, 7.45, 13.51], [-0.0, 0.0, 13.51], [0.0, 0.0, 17.02], [-7.45, 7.45, 17.02], [-7.44, 7.4, 20.48], [-4.98, 14.83, 20.55], [4.8, 9.98, 24.13], [-7.44, 7.22, 23.81], [2.49, 7.45, 6.59], [0.0, 4.97, 6.51], [0.01, 4.97, 9.99], [2.49, 7.45, 10.01], [2.48, 7.45, 13.51], [0.0, 4.96, 13.51], [-0.0, 4.96, 17.02], [2.48, 7.45, 17.02], [2.43, 7.46, 20.55], [0.02, 4.96, 20.47], [-0.02, 4.88, 23.96], [2.15, 7.47, 24.27], [-2.48, 2.49, 6.59], [0.0, 9.93, 6.51], [0.01, 9.93, 9.99], [-2.48, 2.49, 10.01], [-2.48, 2.48, 13.51], [0.0, 9.93, 13.51], [-0.0, 9.93, 17.02], [-2.48, 2.48, 17.02], [-2.45, 2.47, 20.48], [-0.02, 9.97, 20.58], [-0.13, 10.11, 24.19], [-2.42, 2.51, 23.9], [0.16, 7.25, 38.29], [2.46, 8.02, 38.24], [-3.13, 12.36, 37.98], [-5.57, 11.55, 37.65], [1.91, 5.76, 36.83], [-4.51, 13.97, 36.77], [2.88, 8.16, 35.83], [0.27, 7.29, 35.87], [-5.12, 11.7, 35.3], [-2.74, 12.49, 35.11], [2.48, 5.96, 34.25], [-5.01, 13.8, 34.09], [0.19, 7.26, 33.36], [2.61, 8.07, 33.14], [-2.97, 12.42, 32.68], [-5.4, 11.61, 32.45], [1.77, 5.71, 31.7], [-4.32, 14.06, 31.57], [2.83, 8.1, 30.78], [0.51, 7.34, 30.39], [-5.32, 11.55, 29.96], [-2.69, 12.46, 30.02], [2.37, 5.93, 29.08], [-4.96, 13.71, 29.1], [-0.04, 7.05, 28.05], [3.28, 7.71, 27.64], [-2.45, 12.26, 27.74], [-5.42, 10.67, 27.17], [1.84, 6.0, 26.5], [-4.42, 13.07, 26.62], [1.4, 3.53, 38.29], [-6.23, 9.26, 38.24], [-1.89, 8.64, 37.98], [-4.33, 7.83, 37.65], [-6.78, 7.01, 36.83], [-3.27, 10.24, 36.77], [-5.81, 9.4, 35.83], [1.51, 3.56, 35.87], [-3.88, 7.98, 35.3], [-1.5, 8.76, 35.11], [-6.2, 7.2, 34.25], [-3.77, 10.08, 34.09], [1.43, 3.54, 33.36], [-6.07, 9.32, 33.14], [-1.73, 8.69, 32.68], [-4.15, 7.88, 32.45], [-6.92, 6.95, 31.7], [-3.08, 10.27, 31.54], [-5.91, 9.34, 30.74], [1.68, 3.66, 30.34], [-4.16, 7.9, 29.94], [-1.39, 8.83, 29.84], [-6.37, 7.07, 29.02], [-3.71, 10.05, 29.0], [1.07, 3.58, 27.92], [-6.75, 8.86, 27.03], [-1.5, 8.8, 27.35], [-4.4, 8.11, 27.37], [-7.02, 6.65, 26.38], [-2.94, 10.42, 26.46], [-7.29, 4.77, 38.29], [-4.99, 5.54, 38.24], [-0.64, 4.91, 37.98], [-3.08, 4.1, 37.65], [-5.54, 3.28, 36.83], [-2.03, 6.52, 36.77], [-4.57, 5.68, 35.83], [-7.18, 4.8, 35.87], [-2.64, 4.25, 35.3], [-0.26, 5.04, 35.11], [-4.96, 3.48, 34.25], [-2.53, 6.36, 34.09], [-7.26, 4.78, 33.36], [-4.83, 5.59, 33.14], [-0.49, 4.97, 32.68], [-2.91, 4.16, 32.45], [-5.68, 3.23, 31.7], [-1.85, 6.61, 31.52], [-4.63, 5.64, 30.73], [-7.0, 4.88, 30.47], [-2.83, 4.23, 29.95], [-0.34, 5.01, 29.91], [-5.1, 3.4, 29.09], [-2.58, 6.47, 28.97], [-7.61, 4.74, 28.14], [-5.03, 5.77, 27.41], [-0.8, 4.96, 27.22], [-3.18, 4.31, 27.43], [-5.8, 3.6, 26.51], [-2.24, 6.77, 26.35], [-1.08, 10.97, 38.29], [1.21, 11.74, 38.24], [-9.33, 6.16, 37.98], [3.12, 10.31, 37.65], [0.67, 9.49, 36.83], [-0.78, 2.8, 36.77], [-3.33, 1.95, 35.83], [-0.98, 11.01, 35.87], [3.57, 10.46, 35.3], [-8.95, 6.28, 35.11], [1.24, 9.68, 34.25], [-1.28, 2.63, 34.09], [-1.05, 10.98, 33.36], [-3.59, 1.87, 33.14], [-9.18, 6.21, 32.68], [3.29, 10.37, 32.45], [0.53, 9.43, 31.7], [-0.63, 2.85, 31.54], [-3.37, 1.94, 30.76], [-0.6, 11.1, 30.05], [3.41, 10.37, 30.0], [-8.95, 6.38, 29.89], [1.25, 9.61, 29.1], [-1.35, 2.6, 28.93], [-0.36, 10.97, 27.48], [-3.18, 1.92, 27.32], [-9.29, 6.24, 27.27], [3.46, 10.15, 27.42], [1.32, 8.7, 26.62], [-1.17, 2.73, 26.27]], "relaxed_positions_A": [[-2.48, 7.45, 6.59], [-4.96, 4.97, 6.51], [-4.96, 4.97, 9.99], [-2.48, 7.45, 10.01], [-2.48, 7.45, 13.51], [-4.96, 4.96, 13.51], [-4.96, 4.96, 17.02], [-2.48, 7.45, 17.02], [-2.47, 7.46, 20.48], [-4.94, 4.94, 20.5], [-4.66, 5.13, 24.02], [-2.31, 7.5, 23.83], [-2.48, 12.41, 6.59], [-4.96, 9.93, 6.51], [-4.96, 9.93, 9.99], [-2.48, 12.42, 10.01], [-2.48, 12.41, 13.51], [-4.96, 9.93, 13.51], [-4.96, 9.93, 17.02], [-2.48, 12.41, 17.02], [-2.49, 12.44, 20.54], [-4.98, 9.98, 20.56], [-5.11, 9.82, 24.09], [-2.56, 12.48, 24.55], [-7.44, 7.45, 6.59], [-9.92, 4.97, 6.51], [-9.92, 4.97, 9.99], [-7.44, 7.45, 10.01], [-7.45, 7.45, 13.51], [0.0, 0.0, 13.51], [0.0, 0.0, 17.02], [-7.45, 7.45, 17.02], [-7.43, 7.41, 20.48], [-4.98, 14.85, 20.55], [4.85, 9.97, 24.14], [-7.39, 7.18, 23.81], [2.49, 7.45, 6.59], [0.0, 4.97, 6.51], [0.01, 4.97, 9.99], [2.49, 7.45, 10.01], [2.48, 7.45, 13.51], [0.0, 4.96, 13.51], [0.0, 4.96, 17.02], [2.48, 7.45, 17.02], [2.43, 7.47, 20.56], [0.03, 4.96, 20.45], [0.07, 4.84, 23.93], [2.16, 7.49, 24.27], [-2.48, 2.49, 6.59], [0.0, 9.93, 6.51], [0.01, 9.93, 9.99], [-2.48, 2.49, 10.01], [-2.48, 2.48, 13.51], [0.0, 9.93, 13.51], [0.0, 9.93, 17.02], [-2.48, 2.48, 17.02], [-2.45, 2.48, 20.48], [-0.01, 9.98, 20.56], [-0.08, 10.13, 24.16], [-2.36, 2.52, 23.88], [0.12, 7.24, 38.33], [2.42, 8.01, 38.29], [-3.16, 12.35, 38.02], [-5.6, 11.54, 37.69], [1.87, 5.75, 36.87], [-4.54, 13.96, 36.81], [2.84, 8.15, 35.87], [0.23, 7.27, 35.91], [-5.15, 11.69, 35.34], [-2.78, 12.48, 35.15], [2.45, 5.95, 34.3], [-5.04, 13.79, 34.13], [0.15, 7.25, 33.4], [2.58, 8.06, 33.18], [-3.01, 12.4, 32.72], [-5.43, 11.6, 32.5], [1.73, 5.7, 31.74], [-4.34, 14.06, 31.59], [2.79, 8.08, 30.82], [0.45, 7.32, 30.48], [-5.31, 11.54, 30.03], [-2.72, 12.44, 30.04], [2.39, 5.94, 29.12], [-4.98, 13.67, 29.11], [0.01, 7.09, 28.16], [3.31, 7.7, 27.57], [-2.43, 12.26, 27.77], [-5.46, 10.61, 27.22], [1.78, 6.0, 26.53], [-4.38, 12.99, 26.62], [1.37, 3.52, 38.33], [-6.27, 9.25, 38.29], [-1.92, 8.63, 38.02], [-4.36, 7.81, 37.69], [-6.82, 6.99, 36.87], [-3.3, 10.23, 36.81], [-5.85, 9.39, 35.87], [1.47, 3.55, 35.91], [-3.91, 7.96, 35.34], [-1.54, 8.75, 35.15], [-6.24, 7.19, 34.3], [-3.8, 10.07, 34.13], [1.39, 3.53, 33.4], [-6.11, 9.3, 33.18], [-1.77, 8.68, 32.72], [-4.19, 7.87, 32.5], [-6.96, 6.94, 31.74], [-3.1, 10.27, 31.57], [-5.94, 9.34, 30.78], [1.65, 3.64, 30.37], [-4.19, 7.9, 30.01], [-1.4, 8.86, 29.85], [-6.4, 7.07, 29.07], [-3.73, 10.01, 29.05], [1.08, 3.52, 27.97], [-6.85, 8.89, 26.9], [-1.34, 8.86, 27.34], [-4.44, 8.04, 27.43], [-7.02, 6.66, 26.41], [-2.96, 10.4, 26.54], [-7.32, 4.76, 38.33], [-5.03, 5.52, 38.29], [-0.68, 4.9, 38.02], [-3.12, 4.09, 37.69], [-5.58, 3.27, 36.87], [-2.06, 6.51, 36.81], [-4.6, 5.66, 35.87], [-7.22, 4.79, 35.91], [-2.67, 4.24, 35.34], [-0.3, 5.03, 35.15], [-5.0, 3.47, 34.3], [-2.56, 6.35, 34.13], [-7.29, 4.77, 33.4], [-4.87, 5.58, 33.18], [-0.52, 4.96, 32.72], [-2.95, 4.15, 32.5], [-5.71, 3.21, 31.74], [-1.86, 6.6, 31.54], [-4.68, 5.64, 30.78], [-7.02, 4.87, 30.5], [-2.84, 4.25, 29.98], [-0.36, 4.99, 29.89], [-5.1, 3.46, 29.1], [-2.61, 6.52, 28.99], [-7.59, 4.71, 28.17], [-5.08, 5.68, 27.46], [-0.74, 5.0, 27.24], [-3.12, 4.33, 27.45], [-5.83, 3.58, 26.5], [-2.21, 6.89, 26.42], [-1.12, 10.96, 38.33], [1.18, 11.73, 38.29], [-9.37, 6.14, 38.02], [3.08, 10.3, 37.69], [0.63, 9.47, 36.87], [-0.82, 2.79, 36.81], [-3.36, 1.94, 35.87], [-1.01, 11.0, 35.91], [3.53, 10.45, 35.34], [-8.99, 6.27, 35.15], [1.21, 9.67, 34.3], [-1.32, 2.62, 34.13], [-1.09, 10.97, 33.4], [-3.63, 1.86, 33.18], [-9.21, 6.2, 32.72], [3.26, 10.35, 32.5], [0.49, 9.42, 31.74], [-0.65, 2.85, 31.55], [-3.42, 1.93, 30.79], [-0.6, 11.12, 30.05], [3.4, 10.35, 30.04], [-9.0, 6.35, 29.9], [1.25, 9.59, 29.14], [-1.37, 2.59, 28.98], [-0.33, 11.03, 27.53], [-3.16, 1.95, 27.29], [-9.29, 6.2, 27.31], [3.44, 10.17, 27.47], [1.34, 8.72, 26.64], [-1.14, 2.75, 26.28]], "largest_force_eV_per_A": 0.074}, "notes_on_the_results": {"warnings": ["The joined cell has rearranged, moving an atom of Si in Ir₂Si by 1.4 Å, and another search could end elsewhere.", "Alone, the slab of Ir₂Si has rearranged, moving an atom of Si by 1.5 Å. Its bare levels are that slab's, and the work is measured against it."]}, "run_times": ["structure search with the learned potential PET-MAD and D3 (180 atoms): 389 s on 16 vCPUs (Intel Xeon).", "r²SCAN+rVV10 potentials and edges of a bulk crystal in our DFT code (2 atoms): 9 s on 16 vCPUs (AMD EPYC).", "HSE06 band edges of a bulk crystal in our DFT code (2 atoms): 9 s on 16 vCPUs (AMD EPYC).", "r²SCAN+rVV10 relaxation of a slab in our DFT code, 7 runs (60 to 180 atoms): 26 to 1,459 s each on 16 vCPUs (AMD EPYC, Intel Xeon).", "r²SCAN+rVV10 single point of a slab in our DFT code, 3 runs (180 atoms): 401 to 545 s each on 60 vCPUs (Intel Xeon).", "r²SCAN+rVV10 single point of a slab in our DFT code, 4 runs (60 to 120 atoms): 57 to 418 s each on 16 vCPUs (AMD EPYC, Intel Xeon)."]}